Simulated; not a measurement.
{"material": "Pm-3m ScAl₃(100) on P-3m1 SrMg₂Sb₂(0001)", "family": "metals on semiconductors and insulators", "design": {"substrate": "SrMg2Sb2", "film": "ScAl3", "fit": 1}, "method": "One abrupt interface between two stoichiometric slabs in vacuum, at 0 K, with the film strained to the substrate. Indices are on the axes of each space group's standard setting. Each crystal was relaxed beforehand in r²SCAN+rVV10 in VASP. The learned potential PET-MAD ranked its faces and endings, and with D3 chose the arrangement, and but for magnetic metals and some other magnets set the film's thinning and inner displacements and each slab's far face, which DFT holds as they are. r²SCAN+rVV10 in our DFT code (PAW, 480 eV, dipole correction) relaxed up to 6 Å on each side of the interface, and the same atoms of each slab alone, for up to three pairs of endings. The values are those of the pair with the highest work of separation less the cost of its two cuts, which is the potential's less what the bare slabs gain in DFT. Band edges are those of the unstrained bulk crystals in HSE06, plus any spin–orbit shift from r²SCAN in VASP, lined up by the atoms' potentials in each slab's middle, and followed to the interface along any field there.", "check_against_measurements": {"summary": "The barriers were compared with published measurements on 249 pairs, whatever face was measured and with a pair's two barriers related by its measured gap, and were 0.45 eV off for electrons and 0.53 for holes (root mean square), with the largest misses on wide gaps. Their differences between two substrates under one metal beat predicting none, though for electrons only narrowly without the gaps of over 5 eV, but those between two metals on one substrate didn't: they were 0.44 eV off against 0.38, though 70% of those measured at 0.2 eV or more had the right sign. The works were compared with those of 62 pairs, mostly from liquid drops on ceramics or glass and then raised by 28% (the median by which the solid metals' calculated surface energies exceed their liquids' measured surface tensions), and were 0.76 J/m² too high on average, most of all on nitrides, SiC and diamond, and their differences were worse than predicting none (1.04 against 0.54 J/m²). The dipole is unchecked. Where two metals' barriers were calculated to differ by 0.65 eV or more, the measured difference was typically a third of that, so a ranking of metals is the calculation's, and may not hold in real contacts. The 25 electron barriers that were calculated at 0.6 eV or less, with 1.5 eV or more for holes, were 0.5 eV too low on average. About a fifth of the library was added after this comparison: most of its magnets, ordered alloys and semimetals, every crystal of over 24 atoms, and those with Pr, Nd or a noble gas. Eleven electron barriers with those metals, seven of them Cr's, were then 0.77 eV off, or 0.43 without Cr on BN, which was 2.2 eV too low. Three more were stopped unfinished.", "properties": {"electron barrier": {"bar": "missed, with an error in a change of substrate of 0.63 eV, against a bar of 0.40 and 1.31 for predicting no change", "least_change_taken_as_resolved": "0.65 eV"}, "hole barrier": {"bar": "missed, with an error in a change of substrate of 0.80 eV, against a bar of 0.40 and 1.71 for predicting no change", "least_change_taken_as_resolved": "0.8 eV"}}, "failed": {"a barrier's change between two metals on one substrate": "an error of 0.44 eV, against a bar of 0.40 and 0.38 for predicting no change", "work of separation": "an error in a change of 1.04 J/m², against a bar of 0.45 and 0.54 for predicting no change"}}, "known_limit": "Against measurements of liquid metals on crystals with a gap, this method's works of separation did worse than predicting no change. They are those of ideal, clean faces, and can be many times the measured ones, above all on diamond, SiC and nitrides.", "warnings": ["Nothing tests how far the two crystals would react in time, or whether this interface could be grown. Other faces, endings or oxygen contents can give very different values."], "substrate": {"formula": "SrMg2Sb2", "space_group": "P-3m1", "lattice_lengths_A": [4.714, 4.714, 7.824], "face": "(0001)", "cells_in_the_ending": 1, "outer_planes_before_relaxing": "Mg, Sb at 0.9 Å, Sr at 2.9 Å", "on_the_relaxed_bare_face": "each element's outermost atom lies at a depth of 0.0 Å for Mg, 0.6 Å for Sb and 2.7 Å for Sr", "hse06_gap_eV": 1.29, "r2scan_rvv10_gap_without_spin_orbit_coupling_eV": 1.3, "spin_orbit_coupling_included": true, "bare_ionisation_energy_eV": 4.08, "bare_electron_affinity_eV": 2.78}, "film": {"formula": "ScAl3", "space_group": "Pm-3m", "lattice_lengths_A": [4.079, 4.079, 4.079], "face": "(100)", "cells_in_the_ending": 1, "outer_planes_before_relaxing": "ScAl, Al₂ at 2.0 Å", "on_the_relaxed_bare_face": "each element's outermost atom lies at a depth of 0.0 Å for Sc and 0.1 Å for Al", "note": "The lattice lengths are the unstrained crystal's, and the bare levels the strained film's.", "bare_work_function_eV": 3.74}, "fit": "8 cells of ScAl₃(100) on 7 of SrMg₂Sb₂(0001), with [001] along [1-100], in 134.7 Å² and 201 atoms; the film is strained by +1.1% and +0.1% in the plane and −0.1% along its normal", "values": {"electron_barrier_eV": 0.56, "hole_barrier_eV": 0.74, "work_of_separation_J_per_m2": 1.23, "shortest_distance_across_A": 2.72, "interface_dipole_eV": 0.4}, "standard_errors": {}, "definitions": {"electron_barrier_eV": "The substrate's conduction edge less the Fermi level.", "hole_barrier_eV": "The Fermi level less the substrate's valence edge.", "work_of_separation_J_per_m2": "The energy to part the interface into two relaxed slabs, with the film still strained.", "shortest_distance_across_A": "The shortest distance between an atom of the substrate and one of the film.", "interface_dipole_eV": "How far joining raises the film's levels against the substrate's, from where a common vacuum level puts them."}, "search": ["the learned potential PET-MAD, with D3's dispersion, relaxed 32 placings of 2 pairs of endings, and has a work of separation of 1.27 J/m² for this one", "SrMg₂Sb₂ ends, before relaxing and in one cell of its face, in Mg, Sb at 0.9 Å, Sr at 2.9 Å", "ScAl₃ ends, before relaxing and in one cell of its face, in ScAl, Al₂ at 2.0 Å"], "other_endings": ["in the same DFT with ScAl₃ ending in Al₂, ScAl at 2.0 Å, which ranks 0.29 J/m² behind: electron barrier 0.74 eV, hole barrier 0.56 eV, dipole +0.89 eV and work of separation 0.98 J/m², with a bare work function of 4.42 eV for ScAl₃ and Al–Mg nearest across (its joined cell's furthest atom, of Al, moved 0.29 Å)"], "bonding": "shortest distance across 2.72 Å (Al–Mg, the film's atom first); contacts within 1.17 times their covalent radii and 0.7 Å of both atoms' shortest: Al–Mg 4.5 per nm² at 2.72–2.89 Å, Sc–Mg 8.2 per nm² at 3.02–3.46 Å, Sc–Sb 5.2 per nm² at 3.17–3.37 Å", "structure": {"cell_A": [[0.0, 8.164, 0.0], [-16.498, -4.082, 0.0], [0.0, 0.0, 48.0]], "symbols": "Mg Sb Sr Sb Mg Mg Sb Sr Sb Mg Mg Sb Sr Sb Mg Mg Sb Sr Sb Mg Mg Sb Sr Sb Mg Mg Sb Sr Sb Mg Mg Sb Sr Sb Mg Mg Sb Sr Sb Mg Mg Sb Sr Sb Mg Mg Sb Sr Sb Mg Mg Sb Sr Sb Mg Mg Sb Sr Sb Mg Mg Sb Sr Sb Mg Mg Sb Sr Sb Mg Mg Sb Sr Sb Mg Mg Sb Sr Sb Mg Mg Sb Sr Sb Mg Mg Sb Sr Sb Mg Mg Sb Sr Sb Mg Mg Sb Sr Sb Mg Mg Sb Sr Sb Mg Al Al Sc Al Al Al Sc Al Al Al Sc Al Al Al Sc Al Al Al Sc Al Al Al Sc Al Al Al Sc Al Al Al Sc Al Al Al Sc Al Al Al Sc Al Al Al Sc Al Al Al Sc Al Al Al Sc Al Al Al Sc Al Al Al Sc Al Al Al Sc Al Al Al Sc Al Al Al Sc Al Al Al Sc Al Al Al Sc Al Al Al Sc Al Al Al Sc Al Al Al Sc Al Al Al Sc Al", "substrate_atoms": 105, "positions_from_the_learned_potential_A": [[-11.79, 1.36, 7.17], [-14.14, 2.72, 7.73], [-14.14, 0.0, 9.84], [-11.78, 1.36, 11.83], [-14.14, 2.72, 12.72], [-11.78, 1.36, 14.73], [-14.14, 2.72, 15.62], [-14.14, 0.0, 17.64], [-11.78, 1.36, 19.65], [-14.14, 2.72, 20.55], [-11.78, 1.36, 22.55], [-14.14, 2.72, 23.45], [-14.14, 0.0, 25.41], [-11.89, 1.35, 27.52], [-14.32, 2.76, 28.2], [-7.07, 1.36, 7.17], [-9.43, 2.72, 7.73], [-9.42, 0.0, 9.84], [-7.07, 1.36, 11.83], [-9.43, 2.72, 12.72], [-7.07, 1.36, 14.73], [-9.43, 2.72, 15.62], [-9.43, -0.0, 17.64], [-7.07, 1.36, 19.65], [-9.43, 2.72, 20.55], [-7.07, 1.36, 22.55], [-9.43, 2.72, 23.45], [-9.42, 0.03, 25.45], [-7.09, 1.32, 27.8], [-9.57, 2.86, 28.23], [-9.43, 5.45, 7.17], [-11.79, -1.36, 7.73], [-11.78, 4.08, 9.84], [-9.43, 5.44, 11.83], [-11.78, -1.36, 12.72], [-9.43, 5.44, 14.73], [-11.78, -1.36, 15.62], [-11.78, 4.08, 17.64], [-9.43, 5.44, 19.65], [-11.78, -1.36, 20.55], [-9.43, 5.44, 22.55], [-11.78, -1.36, 23.45], [-11.79, 4.07, 25.4], [-9.34, 5.45, 27.34], [-11.62, -1.35, 28.2], [-2.36, 1.36, 7.17], [-4.72, 2.72, 7.73], [-4.71, 0.0, 9.84], [-2.36, 1.36, 11.83], [-4.71, 2.72, 12.72], [-2.36, 1.36, 14.73], [-4.71, 2.72, 15.62], [-4.71, -0.0, 17.64], [-2.36, 1.36, 19.65], [-4.71, 2.72, 20.55], [-2.36, 1.36, 22.55], [-4.71, 2.72, 23.45], [-4.72, 0.05, 25.49], [-2.34, 1.34, 27.77], [-4.72, 2.92, 28.25], [-4.72, 5.45, 7.17], [-7.07, -1.36, 7.73], [-7.07, 4.08, 9.84], [-4.71, 5.44, 11.83], [-7.07, -1.36, 12.72], [-4.71, 5.44, 14.73], [-7.07, -1.36, 15.62], [-7.07, 4.08, 17.64], [-4.71, 5.44, 19.65], [-7.07, -1.36, 20.55], [-4.71, 5.44, 22.55], [-7.07, -1.36, 23.45], [-7.07, 4.05, 25.39], [-4.73, 5.45, 27.29], [-7.01, -1.48, 28.24], [-14.14, -2.72, 7.17], [-0.0, 2.72, 7.73], [-16.5, -4.08, 9.84], [-14.14, -2.72, 11.83], [-0.0, 2.72, 12.72], [-14.14, -2.72, 14.73], [-0.0, 2.72, 15.62], [0.0, 0.0, 17.64], [-14.14, -2.72, 19.65], [-0.0, 2.72, 20.55], [-14.14, -2.72, 22.55], [-0.0, 2.72, 23.45], [-0.02, 0.02, 25.45], [-14.02, -2.72, 27.46], [-16.34, -1.25, 28.22], [-0.0, 5.45, 7.17], [-2.36, 6.81, 7.73], [-2.35, 4.08, 9.84], [-0.0, 5.44, 11.83], [-2.36, 6.8, 12.72], [-0.0, 5.44, 14.73], [-2.36, 6.8, 15.62], [-2.36, 4.08, 17.64], [-0.0, 5.44, 19.65], [-2.36, 6.8, 20.55], [-0.0, 5.44, 22.55], [-2.36, 6.8, 23.45], [-2.36, 4.05, 25.4], [-0.1, 5.45, 27.37], [-2.45, 6.71, 28.24], [-8.92, -1.08, 40.83], [-10.98, 5.05, 40.82], [-8.92, 5.04, 38.73], [-10.98, -1.08, 38.79], [-8.92, -1.08, 36.71], [-10.98, 5.05, 36.71], [-8.91, 5.04, 34.7], [-10.98, -1.08, 34.67], [-8.94, -1.09, 32.65], [-10.98, 5.03, 32.62], [-8.96, 5.13, 30.45], [-11.03, -1.1, 30.88], [-8.92, 3.0, 40.83], [-10.98, 0.97, 40.82], [-8.92, 0.96, 38.73], [-10.98, 3.01, 38.79], [-8.92, 3.0, 36.71], [-10.98, 0.96, 36.71], [-8.91, 0.97, 34.67], [-10.97, 3.01, 34.67], [-8.89, 3.03, 32.58], [-10.97, 0.99, 32.61], [-8.89, 0.91, 30.52], [-10.93, 3.03, 30.74], [-13.04, -1.08, 40.83], [-15.1, -3.12, 40.82], [-13.04, -3.12, 38.73], [-15.1, -1.08, 38.79], [-13.04, -1.08, 36.71], [-15.1, -3.12, 36.71], [-13.04, -3.12, 34.69], [-15.11, -1.08, 34.67], [-13.07, -1.08, 32.63], [-15.11, -3.1, 32.62], [-13.11, -3.11, 30.49], [-15.17, -1.07, 30.78], [-13.04, 3.0, 40.83], [-15.1, 0.97, 40.82], [-13.04, 0.96, 38.73], [-15.1, 3.01, 38.79], [-13.04, 3.0, 36.71], [-15.1, 0.96, 36.71], [-13.04, 0.96, 34.69], [-15.1, 3.0, 34.67], [-13.01, 3.01, 32.62], [-15.1, 0.96, 32.63], [-12.98, 0.96, 30.5], [-15.05, 2.99, 30.86], [-0.67, 3.0, 40.83], [-2.73, 0.97, 40.82], [-0.67, 0.96, 38.73], [-2.73, 3.01, 38.79], [-0.67, 3.0, 36.71], [-2.73, 0.96, 36.71], [-0.68, 0.97, 34.67], [-2.74, 3.01, 34.66], [-0.7, 3.02, 32.6], [-2.75, 1.03, 32.58], [-0.7, 0.92, 30.53], [-2.75, 3.06, 30.6], [-0.67, 7.08, 40.83], [-2.73, 5.05, 40.82], [-0.67, 5.04, 38.73], [-2.73, 7.09, 38.79], [-0.67, 7.08, 36.71], [-2.73, 5.05, 36.71], [-0.67, 5.04, 34.7], [-2.73, 7.08, 34.66], [-0.65, 7.08, 32.65], [-2.73, 5.01, 32.62], [-0.62, 5.11, 30.46], [-2.71, 7.06, 30.92], [-4.79, 3.0, 40.83], [-6.86, 0.97, 40.82], [-4.79, 0.96, 38.73], [-6.86, 3.01, 38.79], [-4.79, 3.0, 36.71], [-6.85, 0.96, 36.71], [-4.79, 0.98, 34.66], [-6.85, 3.01, 34.66], [-4.8, 3.02, 32.54], [-6.84, 1.04, 32.57], [-4.79, 0.88, 30.45], [-6.84, 3.07, 30.57], [-4.79, -1.08, 40.83], [-6.86, 5.05, 40.82], [-4.79, 5.04, 38.73], [-6.86, -1.08, 38.79], [-4.79, -1.08, 36.71], [-6.85, 5.05, 36.71], [-4.8, 5.04, 34.69], [-6.85, -1.08, 34.65], [-4.79, -1.08, 32.65], [-6.85, 5.01, 32.61], [-4.78, 5.15, 30.43], [-6.87, -1.1, 30.92]], "relaxed_positions_A": [[-11.79, 1.36, 7.17], [-14.14, 2.72, 7.73], [-14.14, 0.0, 9.84], [-11.78, 1.36, 11.83], [-14.14, 2.72, 12.72], [-11.78, 1.36, 14.73], [-14.14, 2.72, 15.62], [-14.14, 0.0, 17.64], [-11.78, 1.36, 19.65], [-14.14, 2.72, 20.55], [-11.78, 1.36, 22.55], [-14.14, 2.72, 23.45], [-14.14, -0.0, 25.43], [-11.89, 1.37, 27.54], [-14.31, 2.76, 28.22], [-7.07, 1.36, 7.17], [-9.43, 2.72, 7.73], [-9.42, 0.0, 9.84], [-7.07, 1.36, 11.83], [-9.43, 2.72, 12.72], [-7.07, 1.36, 14.73], [-9.43, 2.72, 15.62], [-9.43, 0.0, 17.64], [-7.07, 1.36, 19.65], [-9.43, 2.72, 20.55], [-7.07, 1.36, 22.55], [-9.43, 2.72, 23.45], [-9.42, 0.03, 25.47], [-7.1, 1.33, 27.72], [-9.54, 2.85, 28.25], [-9.43, 5.45, 7.17], [-11.79, -1.36, 7.73], [-11.78, 4.08, 9.84], [-9.43, 5.44, 11.83], [-11.78, -1.36, 12.72], [-9.43, 5.44, 14.73], [-11.78, -1.36, 15.62], [-11.78, 4.08, 17.64], [-9.43, 5.44, 19.65], [-11.78, -1.36, 20.55], [-9.43, 5.44, 22.55], [-11.78, -1.36, 23.45], [-11.78, 4.07, 25.42], [-9.35, 5.45, 27.36], [-11.64, -1.34, 28.22], [-2.36, 1.36, 7.17], [-4.72, 2.72, 7.73], [-4.71, 0.0, 9.84], [-2.36, 1.36, 11.83], [-4.71, 2.72, 12.72], [-2.36, 1.36, 14.73], [-4.71, 2.72, 15.62], [-4.71, 0.0, 17.64], [-2.36, 1.36, 19.65], [-4.71, 2.72, 20.55], [-2.36, 1.36, 22.55], [-4.71, 2.72, 23.45], [-4.72, 0.04, 25.48], [-2.3, 1.35, 27.68], [-4.7, 2.9, 28.29], [-4.72, 5.45, 7.17], [-7.07, -1.36, 7.73], [-7.07, 4.08, 9.84], [-4.71, 5.44, 11.83], [-7.07, -1.36, 12.72], [-4.71, 5.44, 14.73], [-7.07, -1.36, 15.62], [-7.07, 4.08, 17.64], [-4.71, 5.44, 19.65], [-7.07, -1.36, 20.55], [-4.71, 5.44, 22.55], [-7.07, -1.36, 23.45], [-7.07, 4.06, 25.41], [-4.72, 5.45, 27.32], [-7.02, -1.44, 28.26], [-14.14, -2.72, 7.17], [-0.0, 2.72, 7.73], [-16.5, -4.08, 9.84], [-14.14, -2.72, 11.83], [0.0, 2.72, 12.72], [-14.14, -2.72, 14.73], [0.0, 2.72, 15.62], [0.0, 0.0, 17.64], [-14.14, -2.72, 19.65], [0.0, 2.72, 20.55], [-14.14, -2.72, 22.55], [0.0, 2.72, 23.45], [-0.01, 0.02, 25.45], [-14.03, -2.71, 27.49], [-16.36, -1.26, 28.24], [-0.0, 5.45, 7.17], [-2.36, 6.81, 7.73], [-2.35, 4.08, 9.84], [0.0, 5.44, 11.83], [-2.36, 6.8, 12.72], [0.0, 5.44, 14.73], [-2.36, 6.8, 15.62], [-2.36, 4.08, 17.64], [0.0, 5.44, 19.65], [-2.36, 6.8, 20.55], [0.0, 5.44, 22.55], [-2.36, 6.8, 23.45], [-2.36, 4.06, 25.41], [-0.1, 5.45, 27.39], [-2.44, 6.74, 28.25], [-8.92, -1.07, 40.89], [-10.98, 5.06, 40.89], [-8.92, 5.05, 38.8], [-10.98, -1.07, 38.86], [-8.92, -1.07, 36.78], [-10.98, 5.05, 36.78], [-8.92, 5.05, 34.75], [-10.98, -1.07, 34.73], [-8.92, -1.09, 32.69], [-10.97, 5.03, 32.67], [-8.94, 5.1, 30.5], [-11.0, -1.09, 30.91], [-8.92, 3.01, 40.89], [-10.98, 0.97, 40.89], [-8.92, 0.97, 38.8], [-10.98, 3.01, 38.86], [-8.92, 3.01, 36.78], [-10.98, 0.97, 36.78], [-8.91, 0.98, 34.71], [-10.97, 3.01, 34.73], [-8.9, 3.03, 32.65], [-10.97, 0.99, 32.66], [-8.86, 0.93, 30.57], [-10.92, 3.03, 30.79], [-13.04, -1.07, 40.89], [-15.11, -3.11, 40.89], [-13.04, -3.11, 38.8], [-15.11, -1.07, 38.86], [-13.04, -1.07, 36.78], [-15.1, -3.11, 36.78], [-13.04, -3.11, 34.72], [-15.12, -1.07, 34.73], [-13.06, -1.08, 32.67], [-15.11, -3.1, 32.66], [-13.1, -3.11, 30.52], [-15.16, -1.07, 30.82], [-13.04, 3.01, 40.89], [-15.11, 0.97, 40.89], [-13.04, 0.97, 38.8], [-15.11, 3.01, 38.86], [-13.04, 3.01, 36.78], [-15.1, 0.97, 36.78], [-13.04, 0.97, 34.72], [-15.1, 3.01, 34.73], [-13.02, 3.01, 32.66], [-15.11, 0.96, 32.67], [-12.98, 0.96, 30.53], [-15.07, 2.99, 30.89], [-0.67, 3.01, 40.89], [-2.73, 0.97, 40.89], [-0.67, 0.97, 38.8], [-2.73, 3.01, 38.86], [-0.67, 3.01, 36.78], [-2.73, 0.97, 36.78], [-0.67, 0.97, 34.71], [-2.74, 3.02, 34.73], [-0.69, 3.02, 32.65], [-2.75, 1.02, 32.64], [-0.73, 0.93, 30.57], [-2.77, 3.06, 30.67], [-0.67, 7.09, 40.89], [-2.73, 5.06, 40.89], [-0.67, 5.05, 38.8], [-2.73, 7.1, 38.86], [-0.67, 7.09, 36.78], [-2.73, 5.05, 36.78], [-0.67, 5.05, 34.74], [-2.73, 7.09, 34.73], [-0.66, 7.07, 32.68], [-2.74, 5.01, 32.68], [-0.63, 5.09, 30.49], [-2.73, 7.06, 30.94], [-4.79, 3.01, 40.89], [-6.86, 0.97, 40.89], [-4.8, 0.97, 38.8], [-6.86, 3.01, 38.86], [-4.8, 3.01, 36.78], [-6.86, 0.97, 36.78], [-4.79, 0.98, 34.71], [-6.85, 3.02, 34.73], [-4.8, 3.04, 32.64], [-6.85, 1.03, 32.64], [-4.8, 0.92, 30.56], [-6.83, 3.07, 30.64], [-4.79, -1.07, 40.89], [-6.86, 5.06, 40.89], [-4.8, 5.05, 38.8], [-6.86, -1.07, 38.86], [-4.8, -1.07, 36.78], [-6.86, 5.05, 36.78], [-4.8, 5.05, 34.75], [-6.86, -1.08, 34.73], [-4.79, -1.08, 32.69], [-6.85, 5.01, 32.68], [-4.79, 5.12, 30.49], [-6.86, -1.1, 30.95]], "largest_force_eV_per_A": 0.01}, "run_times": ["structure search with the learned potential PET-MAD and D3 (201 atoms): 212 s on 16 vCPUs (AMD EPYC).", "r²SCAN+rVV10 potentials and edges of a bulk crystal in our DFT code (5 atoms): 6 s on 16 vCPUs (AMD EPYC).", "HSE06 band edges of a bulk crystal in our DFT code (5 atoms): 12 s on 16 vCPUs (AMD EPYC).", "r²SCAN+rVV10 relaxation of a slab in our DFT code, 5 runs (96 to 201 atoms): 62 to 964 s each on 16 vCPUs (Intel Xeon).", "r²SCAN+rVV10 single point of a slab in our DFT code, 5 runs (96 to 201 atoms): 25 to 682 s each on 16 vCPUs (Intel Xeon)."]}